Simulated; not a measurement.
{"formula": "TiMn4Pd15", "space_group": "P4/mmm", "property": "altermagnetism and spin splitting", "method": {"name": "r²SCAN", "program": "dft", "known_error": "Its classing of a given order agreed with a second analysis for all 137 antiferromagnets in our tests, so it is as sure as the calculated order and structure."}, "notes": ["The remaining notes are on the crystal's structure and ground state.", "r²SCAN can give a metal moments that are too large, or that the real one lacks, and can choose the wrong order."], "values": {"is_altermagnet": false, "largest_spin_moment_within_a_sphere_μB": 4.18}, "structure": {"cell": {"a": 3.902, "c": 19.489}, "sites": [["Ti", "1a", 0, 0, 0], ["Mn", "2g", 0, 0, 0.2006], ["Mn", "2g", 0, 0, 0.3994], ["Pd", "1c", 0.5, 0.5, 0], ["Pd", "2e", 0, 0.5, 0.5], ["Pd", "2h", 0.5, 0.5, 0.1989], ["Pd", "2h", 0.5, 0.5, 0.4002], ["Pd", "4i", 0, 0.5, 0.0979], ["Pd", "4i", 0, 0.5, 0.2999]], "relaxed_in": "r²SCAN", "starting_structure": "a guess, made by putting other elements into another crystal's structure, and relaxing or resizing it with learned potentials"}, "ground_state": {"method": "r²SCAN", "program": "dft", "energy_above_hull_meV_per_atom": 3, "magnetic_order": "antiferromagnetic"}, "notes_on_the_results": {"notes": ["In the calculated order, spins are parallel out to 3.90 Å, and opposed in all of the Mn2–Mn2 pairs at 3.92 Å and in none of the Mn1–Mn2 pairs at 5.50 Å. An element's sites are numbered as they come in the structure. The real crystal's pattern can be another.", "It isn't an altermagnet, since an inversion takes one spin's atoms to the other's, which makes the two spins' bands the same at every k-point. None of the orders that were searched is one."]}}